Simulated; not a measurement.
{"what": "One Ar atom of 50 eV hits a rearranged form of bare β-Si₃N₄(0001), along the normal, as an ion from a plasma would", "aimed_at": "point 1 of an evenly scattered sequence", "series": "Other records change one of the energy, the projectile, the angle, the aim and the surface.", "method": "Born–Oppenheimer dynamics on r²SCAN forces from plane-wave PAW DFT in VASP, at a cutoff of 400 eV, with the PAW files Si_GW, N_GW_new, H_GW and Ar_GW, the Γ point, Gaussian smearing of 0.08 eV and no dipole correction. Our script moved the atoms by velocity Verlet, with a varying time step. The slab was relaxed in r²SCAN, to forces of 0.02 eV/Å, and starts at rest, with no thermal or zero-point motion. The Ar arrives as a neutral atom with 50 eV far from the surface, and stands for an ion that has been neutralised on its way in. The atoms at the slab's back are on weak springs, with friction and a mass of at least 16 daltons, so that they take up the shock as a deep solid would. Atoms over 4.9 Å to the side of the first contact have a weaker friction, which takes up what would have spread sideways, unless the projectile has touched them or they're off their sites. Spin-polarised states are tried as atoms come loose. They're also tried every 70 steps while a bond is broken. If a trial's state is lower, and the atom or group that gains the moment is loose, that gets the difference back as motion, having been pulled back by too high a state. Otherwise the difference is lost. Whatever comes clear of the slab is taken out of the cell, and its energy is corrected for the rest of its way by calculating it and the slab apart. The run ends 60 fs after the last atom had 1 eV or was on its way out, or at a limit of time or steps. It goes on for up to 510 fs after the hardest collision while a halogen, or a projectile heavier than He, is driven in and most of the energy is potential, since it may then rebound. If a bond has changed, an atom other than H is over 2 Å from its place, or the slab has gained or lost an atom, it's then relaxed with its back held, which is a sudden quench.", "surface": "The slab was cut from the bulk crystal, with five atomic planes. Its lowest layers are held at the bulk's places, and their cut bonds are capped with H. Its top was annealed with the learned potential PET-MAD-S 1.6, and r²SCAN+rVV10 then chose among several forms. This is the cleaved face, whose threefold Si and twofold N atoms have states in the gap. The crystal's own narrow channels run straight through the slab, to its held back. All that, and any count in its name, describes the surface as it was first made. A further search with nothing added, on learned potentials and then in DFT, found a rearranged form, which is the start here. Its energy against the first, in eV a cell, is -1.51 in r²SCAN+rVV10, -1.93 in RPBE and -1.71 in rev-vdW-DF2. Back bonds broken: 3 Si–N. New ones: 9 Si–N. Pairs of tetrahedra that share an edge, which may be unusually reactive: 9, against 0 at first. A real surface needn't have this form. The cell is Si₄₅N₆₀H₁₈, over 150 Å², and 7.5 Å thick. Here only 60 atoms count as its back, and the rest are free.", "known_errors": "This is one trajectory, and no yield or mean. The first collision changes smoothly with the aim and the energy, but what leaves and what damage stays can change wholly with a shift of a few tenths of an Å, as a real surface's vibrations would bring. The surface is undamaged, where one under a plasma is soon disordered. The electrons stay in their ground state, so an ion's neutralisation energy and any heating of the electrons are left out. Along the part of its path that lies no more than 1 Å outside the slab, Lindhard and Scharff's formula puts the projectile's loss to them at 1.8 eV (4% of its energy), which is only a rough guide for so slow an atom, and ignores the slab's gap, which should lessen it. The usual cells' sizes and frictions were tested with the learned potential NEP89 and a ZBL repulsion, on 780 impacts of Ar at 25 to 75 eV on 13 surfaces, against cells of about 800 to 1,500 atoms, which for the amorphous ones were wider but no deeper. The projectile's fate was the same in 97%, and the energy that it kept differed by a mean 0.4% of the impact's. Where either cell lost an atom off its top, both lost as many in about 70%. The counts of broken bonds differed by 28% of their mean. This sort of impact hasn't been checked against measurements.", "depths": "Depths count down from the host's top, which is the highest atom of its own elements in the slab at rest, outside any loose molecule, and are negative above that. Bonds are judged by distance.", "first_atoms_near_the_line_of_flight_in_r²SCAN": [{"atom": "N", "depth_Å": 0.78, "off_the_line_by_Å": 1.78, "bonded_to": "3 Si", "its_shortest_bond_Å": 1.73, "Bader_charge_e": -2.25}, {"atom": "Si", "depth_Å": 1.86, "off_the_line_by_Å": 0.46, "bonded_to": "4 N", "its_shortest_bond_Å": 1.73, "Bader_charge_e": 3.04}, {"atom": "N", "depth_Å": 1.71, "off_the_line_by_Å": 1.51, "bonded_to": "3 Si", "its_shortest_bond_Å": 1.77, "Bader_charge_e": -2.27}, {"atom": "N", "depth_Å": 1.88, "off_the_line_by_Å": 1.54, "bonded_to": "3 Si", "its_shortest_bond_Å": 1.77, "Bader_charge_e": -2.28}], "outcome_in_r²SCAN": "The Ar is reflected, and keeps 2.82 eV (5.6% of its energy). Nothing else leaves within 298 fs. No bond is left broken or new.", "the_trajectory_in_r²SCAN": {"fs": 298, "steps": 136, "the_projectile's_greatest_depth_Å": 1.11, "its_closest_approaches_Å": {"N": 1.81, "Si": 1.4}, "what_came_clear": [{"what": "Ar", "through": "the top", "clear_after_fs": 179, "kinetic_energy_far_away_eV": 2.82, "degrees_from_the_normal": 15, "turned_by_degrees": 165, "cost_of_the_rest_of_its_way_when_taken_out_eV": 0.02}], "greatest_kinetic_energy_of_one_of_the_slab's_atoms_eV": {"Si": {"in_the_trajectory": 14.96, "from_a_head-on_collision_of_two_free_atoms": 48.48}, "N": {"in_the_trajectory": 10.59, "from_a_head-on_collision_of_two_free_atoms": 38.44}}, "where_the_energy_is_at_the_end_eV": {"the_motion_of_all_that_left": 2.82, "the_motion_of_all_that_stayed": 7.23, "potential_energy": 8.97, "taken_up_by_friction": 30.91, "lost_by_the_total's_error": 0.06}, "some_steps": {"columns": ["fs", "the projectile's depth, Å", "its kinetic energy, eV", "its nearest atom, Å", "the slab's kinetic energy, eV", "the potential energy, eV"], "rows": [[0.8, -2.12, 50.03, "N 3.40", 0.0, -0.03], [5.0, -1.47, 49.89, "N 2.87", 0.0, 0.11], [9.2, -0.82, 48.92, "N 2.40", 0.02, 1.05], [13.5, -0.17, 45.23, "N 2.08", 0.23, 4.52], [18.1, 0.47, 32.09, "Si 1.53", 1.9, 15.93], [20.3, 0.71, 19.37, "Si 1.40", 6.45, 24.3], [26.7, 1.03, 5.66, "Si 1.83", 20.96, 23.35], [40.5, 1.09, 3.7, "Si 2.01", 18.16, 27.52], [87.9, 0.1, 1.78, "N 2.53", 9.71, 30.11], [126.0, -1.11, 2.8, "Si 3.02", 11.81, 21.52], [142.7, -1.71, 2.9, "Si 3.17", 10.97, 20.44], [176.4, -2.92, 2.85, "Si 4.17", 9.66, 18.3], [217.5, null, null, null, 13.61, 10.35], [260.1, null, null, null, 10.25, 9.66]]}}, "the_hardest_collision": {"about": "The step with the greatest force on the projectile, before anything had left. Its potential energy counts from the slab at rest and the projectile far away, and is a single point in each method on r²SCAN's structures.", "fs": 20.3, "depth_Å": 0.71, "nearest_atom": "Si", "distance_Å": 1.4, "r²SCAN_force_eV_per_Å": 72.9, "the_projectile's_kinetic_energy_eV": 19.37, "potential_energy_eV": {"r²SCAN": 24.3, "r²SCAN+rVV10": 24.12, "PBEsol": 23.37, "RPBE": 25.0}, "the_methods'_spread": "1.63 eV, which is 3% of the impact's energy"}, "starting_structure": {"about": "36 atoms at and beneath the first contact, relaxed in r²SCAN. All places are in Cartesian Å, with x and y from the aim, and z from the host's top. The line of flight crosses x = y = 0 at z = 1.99.", "cell": [[-6.579, 11.395, 0.0], [-13.158, 0.0, 0.0], [0.0, 0.0, 21.5]], "r²SCAN_gap_on_these_k-points_eV": 3.24, "atoms": ["N -2.62 2.99 0.00", "N 3.95 -0.81 0.00", "N 0.45 -3.38 -0.46", "N 0.45 4.22 -0.46", "N 2.87 1.80 -0.53", "N -3.71 -2.00 -0.53", "Si -1.06 3.11 -0.61", "Si 2.79 0.11 -0.66", "N 0.05 1.78 -0.78", "Si 1.53 2.92 -0.90", "N -1.05 -1.08 -1.71", "Si -0.14 0.44 -1.86", "N 1.54 -0.16 -1.88", "Si -2.77 -1.41 -1.93", "Si 3.81 2.39 -1.93", "Si -0.09 -2.56 -1.94", "N -3.85 -0.08 -1.99", "N 2.73 3.72 -1.99", "N -1.28 -3.78 -2.19", "N -1.28 3.81 -2.19", "N -0.73 1.16 -3.36", "Si 2.56 -2.91 -3.39", "Si -4.02 0.89 -3.39", "N 0.87 -2.59 -3.40", "N 3.31 1.48 -3.40", "N -3.27 -2.32 -3.40", "N 3.35 -1.38 -3.42", "N -3.23 2.42 -3.42", "Si 2.35 0.03 -3.44", "Si -1.55 2.71 -3.44", "Si -0.40 0.30 -4.86", "N 1.32 0.12 -4.86", "N -1.08 -1.29 -4.86", "Si -0.04 -2.67 -4.86", "Si -2.79 -1.50 -4.86", "N -3.49 0.09 -4.86"]}, "run_times": ["r²SCAN relaxation in VASP (123 atoms): 603 s on 32 vCPUs (Intel Xeon).", "single points of a free atom or molecule in VASP, in several spin states (r²SCAN) (1 atoms): 32 s on 16 vCPUs (AMD EPYC).", "a leg of a r²SCAN trajectory in VASP, 2 runs (124 atoms): 2,345 to 7,341 s each on 32 vCPUs (AMD EPYC, Intel Xeon).", "single points in VASP (r²SCAN, r²SCAN+rVV10, PBEsol, RPBE), 2 runs (123 to 124 atoms): 170 to 284 s each on 32 vCPUs (AMD EPYC).", "single points of a free atom or molecule in VASP, in several spin states (r²SCAN, r²SCAN+rVV10, PBEsol, RPBE) (1 atoms): 54 s on 16 vCPUs (AMD EPYC).", "r²SCAN single point in VASP, with Bader's charges by critic2 (123 atoms): 191 s on 32 vCPUs (Intel Xeon)."]}